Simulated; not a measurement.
{"capacitor": "A film of polar (Pca2₁) Hf₀.₅Zr₀.₅O₂ (001), 8 cation planes thick, at the polar bulk's lattice, between V(110) electrodes, polarised upwards, with one O moved from the film's outermost layer into the electrode at the bottom face", "model": "It's a periodic stack at 0 K, which starts as one domain with abrupt, coherent interfaces, though the search may move their outermost anions. One slab of the electrode joins the film's top to the next image's bottom, which shorts the capacitor. The cell's area is 79.2 Å², each plane has 6 of the film's cations, and the electrodes are strained onto it. The alloy is one ordered arrangement, with the same composition in every layer, so its gap can differ from a random alloy's. Unless a change is named, the film starts stoichiometric, with each face ending in half of a plane of O, one for each outermost cation. Polarisation is counted from the cubic fluorite's, with every O kept between its two planes of cations.", "method": "Plane-wave PAW DFT in VASP 6.6.1 at 520 eV, with 2 irreducible k-points, Gaussian smearing of 0.15 eV and no spin. For each face the learned potential PET-MAD proposed structures, from a basin-hopping search of the registry and the outermost atoms' places, at one orientation of the electrode. Where it found several low ones, they were ranked by three DFT steps each, in a film of 6 cation planes whose middle was held as in the bulk. The whole stack's atoms and its third cell vector were then relaxed in r²SCAN+rVV10, with PET-MAD proposing the steps. Every other method is a single point on that structure. In that relaxed stack PET-MAD tried 18 anions to take and 24 places for the atom. After three DFT steps its best starts had 0.00 eV and 0.14 eV over the one that was relaxed in r²SCAN+rVV10, as a neutral cell. The defect repeats every 79 Å² (1.3×10¹⁴ cm⁻²), with its nearest image 5.2 Å away. A defect can trade electrons with the electrodes, and a charged one is then a sheet of charge, which can cost more than a dilute one would. No atom enters or leaves the cell. Where atoms took each other's sites, the defect is given where it ended. The emptied site is carried with the cation planes beside it. The bands' shifts are those of the electrostatic potential at the cations. A barrier is the distance from the Fermi level to the film's band edge, extrapolated to its outermost cations along the straight line of the electrostatic potential at its middle's atoms, whose slope is the field. In a polar (001) fluorite that line is fitted with a tail from each face, which falls to 31% a plane, so its field is the one that the middle would have without the faces' distortions. r²SCAN+rVV10's edges are those of a crystal that repeats the film's middle, on a Γ-centred mesh and without spin–orbit coupling. A layer's offset is null where it lacks a fifth or more of the bulk's anions. The outermost layer has the O on both sides of the outermost cations.", "known_errors": "Against measurements of which electrode takes more oxygen from Hf₀.₅Zr₀.₅O₂, three of four pairs are in the right order, which just misses our mark. TiN rightly comes before RuO₂, Mo and Pt, but W wrongly comes after Pt, by 0.3 eV (9%). Faces of nearly the same energy can have very different barriers, and the search can miss a lower one. Between HfO₂, Hf₀.₅Zr₀.₅O₂ and ZrO₂ on one electrode, beyond the usual shift between those films, 30% of the barriers differed by over 0.25 eV (14% of their mean), and the worst by 2.5 eV, which can reverse the change on switching. So such a difference may come from the face that was found, and not from the film or electrode.", "numerical_checks": "The relaxation took 6 DFT points, and left a largest force of 0.027 eV/Å. A single point with spin ended with moments of up to 1.21 µB, on V, and an energy 0.253 eV a cell lower.", "the_film's_bulk": {"lattice": "stress-free", "atoms_in_its_cell": 12, "that_cell's_r²SCAN+rVV10_edges_A": [5.245, 5.035, 5.057], "angles_deg": [90.0, 90.0, 90.0], "gaps_eV": {"r²SCAN+rVV10": 4.59, "PBEsol": 4.03, "LDA": 3.97, "RPBE": 4.14, "TASK": 5.33, "HSE06": 5.75}, "the_polar_phase's_r²SCAN+rVV10_polarisation_across_the_film_uC_per_cm2": 54.7, "its_PBEsol_optical_permittivity": 5.22}, "the_electrodes": {"crystal": "bcc V", "face": "V(110)", "r²SCAN+rVV10_bulk_a_b_c_A": [2.979, 2.979, 2.979], "principal_strains_to_fit_the_film_percent": [3.5, 1.7], "atomic_planes": 5, "atoms_in_its_first_plane": {"V": 12}}, "energy_to_make_it_eV": {"r²SCAN+rVV10": 0.75, "PBEsol": 0.77, "LDA": 0.82, "RPBE": 0.73, "the_methods_agree_in_sign": "yes", "PBEsol_on_a_finer_k-mesh": 0.75, "r²SCAN+rVV10_with_spin": 0.85}, "without_the_defect": {"outcome": "It stays polar, with 92% of the bulk's polarisation across its middle.", "r²SCAN+rVV10_barriers_at_the_bottom_and_top_eV": {"for_electrons": [1.07, 0.6], "for_holes": [3.53, 4.0]}, "r²SCAN+rVV10_upward_field_MV_per_cm": -2.7}, "r²SCAN+rVV10_surroundings": {"the_emptied_site": {"height_above_the_bottom_cation_plane_A": -1.41, "its_nearest_atoms_before_A": "V 1.97; V 2.08; Zr 2.12; V 2.14; Hf 2.49; O 2.62; O 2.63; O 2.69", "and_after_A": "V 1.90; Zr 2.10; V 2.11; V 2.22; O 2.39; Hf 2.56; O 2.57; O 2.86"}, "the_moved_or_added_atom": {"height_above_the_bottom_cation_plane_A": -5.72, "its_nearest_atoms_A": "V 1.89; V 1.91; V 2.03; V 2.04; V 2.06; V 2.08", "Bader_charge_e": -1.38, "depth_past_the_electrode's_first_plane_of_metal_A": 3.04}, "electrons_that_the_electrode's_own_atoms_gain_at_the_bottom_and_top_by_Bader": [-0.07, -0.45], "cation_planes_from_the_bottom": {"height_A": [0.0, 2.49, 5.03, 7.56, 10.09, 12.62, 15.16, 17.58], "cations'_offset_above_their_layer's_anions_A": [null, 0.27, 0.27, 0.27, 0.27, 0.27, 0.27, null], "that_offset_in_the_bulk_A": [0.29, 0.29, 0.29, 0.29, 0.29, 0.29, 0.29, 0.29], "states_at_the_Fermi_level_per_eV_and_cation": [0.17, 0.011, 0.001, 0.00016, 0.00047, 0.0045, 0.034, 0.31], "cations'_mean_Bader_charge_e": [2.28, 2.67, 2.67, 2.67, 2.67, 2.67, 2.65, 2.07], "that_offset_without_the_defect_A": [null, 0.26, 0.27, 0.27, 0.27, 0.27, 0.27, null], "the_defect's_shift_of_the_bands_against_the_Fermi_level_eV": [0.06, -0.02, -0.02, -0.02, -0.01, -0.01, -0.01, -0.01]}}, "r²SCAN+rVV10_structure": {"formula": "O96Hf24Zr24V60", "cell_A": [[5.245, 0.0, 0.0], [0.005, 15.105, 0.0], [-2.289, 0.455, 30.955]], "only_these_atoms_are_printed": "those within 4.5 Å of the defect", "the_emptied_site_x_y_z_A": [3.39, 8.85, -1.41], "atoms_x_y_z_A": "V 1.30 1.46 -8.92; V 4.79 3.98 -8.90; V 2.17 3.97 -8.89; V 3.88 1.48 -8.88; V 0.30 14.06 -8.84; V 0.55 2.84 -7.02; V 3.85 5.20 -6.80; V 2.06 0.18 -6.80; V 1.24 5.21 -6.80; V 3.04 2.66 -6.78; V 4.68 0.25 -6.77; O 4.66 2.03 -5.72; V 1.18 8.93 -4.82; V 4.67 11.46 -4.81; V 2.07 11.43 -4.79; V 0.31 13.94 -4.76; V 2.92 13.94 -4.75; V 2.94 6.41 -4.74; V 3.80 8.94 -4.73; V 2.00 3.92 -4.71; V 4.63 3.84 -4.71; V 1.04 1.41 -4.68; V 3.55 1.24 -4.41; V 0.30 10.13 -2.82; V 2.09 7.71 -2.79; V 3.74 12.60 -2.78; V 1.09 5.25 -2.73; V 4.93 15.04 -2.69; V 2.55 2.79 -2.66; V 3.75 5.27 -2.66; V 2.98 10.23 -2.64; V 4.67 7.69 -2.62; V 5.22 2.59 -2.53; V 2.25 0.14 -2.52; O 1.00 8.78 -1.45; Zr 2.51 12.72 -0.06; Zr 2.47 7.55 -0.03; Hf 5.17 10.05 -0.03; O 3.45 11.03 0.64; O 3.43 5.92 0.69; O 0.77 6.59 0.73; O 0.84 11.68 0.74; O 4.08 8.60 1.06; O 1.44 9.04 1.16; Zr 2.83 10.03 2.42"}, "run_times": ["r²SCAN+rVV10 relaxation of the film's bulk crystal in VASP (12 atoms): 974 s on 32 vCPUs (AMD EPYC).", "r²SCAN+rVV10, PBEsol, LDA, RPBE, TASK band edges of the film's bulk crystal in VASP (12 atoms): 110 s on 32 vCPUs (AMD EPYC).", "HSE06 band edges of the film's bulk crystal in VASP (12 atoms): 2,856 s on 32 vCPUs (AMD EPYC).", "r²SCAN+rVV10 Berry phases and PBEsol optical permittivity of the film's bulk crystal in VASP (12 atoms): 1,084 s on 32 vCPUs (AMD EPYC).", "r²SCAN+rVV10 relaxation of an electrode's bulk crystal in VASP (2 atoms): 310 s on 16 vCPUs (AMD EPYC).", "search for an interface's structure with the learned potential PET-MAD, 2 runs (132 atoms): 405 to 680 s each on 32 vCPUs (Intel Xeon).", "first relaxation of a capacitor with the learned potential PET-MAD, 8 runs (168 to 204 atoms): 17 to 30 s each on 8 vCPUs (AMD EPYC, Intel Xeon).", "r²SCAN+rVV10 relaxation of a capacitor in VASP, with steps from PET-MAD, 12 runs (168 to 204 atoms): 2,229 to 9,378 s each on 32 vCPUs (AMD EPYC, Intel Xeon).", "search for a defect's site with the learned potential PET-MAD (204 atoms): 228 s on 32 vCPUs (Intel Xeon).", "r²SCAN+rVV10 single point of a capacitor in VASP, with Bader charges by critic2, 2 runs (204 atoms): 1,814 to 1,909 s each on 32 vCPUs (AMD EPYC, Intel Xeon).", "PBEsol, LDA, RPBE single points of a capacitor in VASP, 2 runs (204 atoms): 1,611 to 2,525 s each on 32 vCPUs (AMD EPYC, Intel Xeon).", "PBEsol single point of a capacitor in VASP, 2 runs (204 atoms): 1,693 to 2,780 s each on 32 vCPUs (AMD EPYC).", "r²SCAN+rVV10 single point of a capacitor with spin in VASP, 2 runs (204 atoms): 7,985 to 18,824 s each on 32 vCPUs (AMD EPYC, Intel Xeon).", "single points of a capacitor in VASP, with no result: 2,976 s on 32 vCPUs (AMD EPYC).", "r²SCAN+rVV10 band edges and Berry phase of a crystal that repeats the film's middle in VASP (12 atoms): 139 s on 32 vCPUs (AMD EPYC)."]}